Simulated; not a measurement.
{"formula": "Hf5Ru6Sb", "space_group": "Immm", "property": "plasma frequency and Fermi velocity", "method": {"name": "r²SCAN", "program": "The DFT code and BoltzTraP2 26.3.1", "known_error": "In our tests on 28 metals, its plasma frequencies missed the measured ones by 13% in the median and were mostly too high, most of all in the magnets Fe and FeSn, at 1.7 and 2.6 times the measured."}, "notes": ["BoltzTraP2 interpolated the bands from 3306 irreducible k-points. The sums over the Fermi surface are at 300 K, without spin–orbit coupling. The plasma frequency is Drude's, unscreened. All electrons are taken to have one mean free path λ, which isn't calculated. Correlations that make electrons heavier are left out."], "structure": {"cell": {"a": 4.551, "b": 6.442, "c": 13.696}, "sites": [["Hf", "2a", 0, 0, 0], ["Hf", "4i", 0, 0, 0.3351], ["Hf", "4j", 0.5, 0, 0.1677], ["Ru", "4h", 0, 0.2518, 0.5], ["Ru", "8l", 0, 0.2495, 0.1666], ["Sb", "2d", 0.5, 0, 0.5]], "relaxed_in": "r²SCAN", "starting_structure": "a guess, made by putting other elements into another crystal's structure, and relaxing or resizing it with learned potentials"}, "values": {"plasma_frequency_eV": 2.84, "rms_fermi_velocity_1e5_m_per_s": 3.49, "resistivity_times_mean_free_path_1e-16_ohm_m2": 23.4, "lowest_plasma_frequency_eV": 2.23, "highest_plasma_frequency_eV": 3.27, "resistivity_times_mean_free_path_along_best_axis_1e-16_ohm_m2": 17.4, "resistivity_times_mean_free_path_along_worst_axis_1e-16_ohm_m2": 34.8}, "ground_state": {"method": "r²SCAN", "program": "dft", "energy_above_hull_meV_per_atom": 25, "magnetic_order": "none"}, "notes_on_the_results": {"notes": ["The plasma frequency is 3.27 eV along b, 2.91 along a and 2.23 along c, with a root mean square of 2.84. On their own k-mesh, these sums have 0.42 states per eV and atom at the Fermi level.", "The resistivity times λ is 17.4 × 10⁻¹⁶ Ω m² along b, 23.8 along a and 34.8 along c, with a harmonic mean of 23.4."]}, "run_times": {"this_property": ["r²SCAN single point with band energies, 12 runs (12 atoms, 240 k-points): from 13 s (bands at 77 k-points) to 66 s (bands at 1,102 k-points) on 16 vCPUs, summing to 7.3 min.", "BoltzTraP2, band interpolation and Boltzmann transport, 4 runs (12 atoms, 6 bands): from 5 s (77 irreducible k-points) to 14 s (1,178 irreducible k-points) on 4 vCPUs (AMD EPYC), summing to 29 s.", "BoltzTraP2, band interpolation and Boltzmann transport (12 atoms, 6 bands, 3,306 irreducible k-points): 53 s on 32 vCPUs (AMD EPYC).", "Together these used 2.4 vCPU-hours."]}}